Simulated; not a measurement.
{"material": "Pnma BiF₃(010) on Fm-3m SnTe(100)", "family": "junctions of semiconductors and insulators", "design": {"substrate": "SnTe", "film": "BiF3", "fit": 1}, "method": "One abrupt interface between two stoichiometric slabs in vacuum, at 0 K, with the film strained to the substrate. Indices are on the axes of each space group's standard setting. Each crystal was relaxed beforehand in r²SCAN+rVV10 in VASP. The learned potential PET-MAD ranked its faces and endings, and with D3 chose the arrangement, and but for magnetic metals and some other magnets set the film's thinning and inner displacements and each slab's far face, which DFT holds as they are. r²SCAN+rVV10 in our DFT code (PAW, 480 eV, dipole correction) relaxed up to 6 Å on each side of the interface, and the same atoms of each slab alone, for up to three pairs of endings. The values are those of the pair with the highest work of separation less the cost of its two cuts, which is the potential's less what the bare slabs gain in DFT. Band edges are those of the unstrained bulk crystals in HSE06, plus any spin–orbit shift, lined up by the atoms' potentials in each slab's middle, and followed to the interface along any field there. The spin–orbit shifts of SnTe and BiF₃ are HSE06's own, on that build. They're how far the whole zone's edges move, against the mean potential, when the coupling is turned on.", "check_against_measurements": {"summary": "The valence offsets were compared with published measurements on 103 pairs, whatever face was measured, and the conduction offsets on 40, many of them derived from measured gaps. They were 0.91 and 0.93 eV off (root mean square). Half of the valence offsets were within 0.38 eV, but 19 missed by over 1 eV, and the worst by 3.9 eV. Sorted afterwards, those with a face that is said to be made neutral by a partly filled plane, or with a warning of a field, did no better than predicting no change, and those with a gap of over 6 eV were about 1.2 eV off. The work and the dipole are unchecked. About a fifth of the library was added after this comparison: most of its magnets, ordered alloys and semimetals, every crystal of over 24 atoms, and those with Pr, Nd or a noble gas.", "properties": {"valence offset": {"bar": "missed, with a mean error in a change of 0.92 eV, against a bar of 0.35 and 1.76 for predicting no change", "least_change_taken_as_resolved": "0.95 eV"}, "conduction offset": {"bar": "missed, with a mean error in a change of 0.70 eV, against a bar of 0.35 and 1.42 for predicting no change", "least_change_taken_as_resolved": "0.95 eV"}}}, "known_limit": "Our DFT code often warns that a k-mesh, which is shifted off Γ, lacks the crystal's symmetry. For 107 bulk crystals with that warning, the HSE06 gaps were within 0.1 eV of VASP's. Its effect on the slabs is untested.", "warnings": ["Nothing tests how far the two crystals would react in time, or whether this interface could be grown. Other faces, endings or oxygen contents can give very different values."], "caution": "Some of these results are doubtful; see the notes after them.", "substrate": {"formula": "SnTe", "space_group": "Fm-3m", "lattice_lengths_A": [6.337, 6.337, 6.337], "face": "(100)", "cells_in_the_ending": 1, "outer_planes_before_relaxing": "SnTe, SnTe at 3.2 Å", "on_the_relaxed_bare_face": "each element's outermost atom lies at a depth of 0.0 Å for Te and 0.1 Å for Sn", "hse06_gap_eV": null, "r2scan_rvv10_gap_without_spin_orbit_coupling_eV": 0.06, "spin_orbit_coupling_included": true, "bare_ionisation_energy_eV": null, "bare_electron_affinity_eV": null}, "film": {"formula": "BiF3", "space_group": "Pnma", "lattice_lengths_A": [6.781, 7.146, 4.369], "face": "(010)", "cells_in_the_ending": 1, "outer_planes_before_relaxing": "F₂, Bi₂F₂ at 1.3 Å, F₂ at 2.6 Å", "on_the_relaxed_bare_face": "each element's outermost atom lies at a depth of 0.0 Å for F and 1.3 Å for Bi", "note": "The lattice lengths are the unstrained crystal's, and the bare levels the strained film's.", "hse06_gap_eV": 5.42, "r2scan_rvv10_gap_without_spin_orbit_coupling_eV": 5.67, "spin_orbit_coupling_included": true, "bare_ionisation_energy_eV": 9.44, "bare_electron_affinity_eV": 4.02}, "fit": "2 cells of BiF₃(010) on 3 of SnTe(100), with [001] along [011], in 60.2 Å² and 138 atoms; the film is strained by +2.6% and −0.9% in the plane and −0.3% along its normal", "values": {"valence_offset_eV": null, "conduction_offset_eV": null, "work_of_separation_J_per_m2": 0.32, "shortest_distance_across_A": 2.85, "interface_dipole_eV": -0.01, "alignment": null}, "standard_errors": {}, "definitions": {"valence_offset_eV": "The film's valence edge less the substrate's.", "conduction_offset_eV": "The film's conduction edge less the substrate's.", "work_of_separation_J_per_m2": "The energy to part the interface into two relaxed slabs, with the film still strained.", "shortest_distance_across_A": "The shortest distance between an atom of the substrate and one of the film.", "interface_dipole_eV": "How far joining raises the film's levels against the substrate's, from where a common vacuum level puts them."}, "search": ["the learned potential PET-MAD, with D3's dispersion, relaxed 32 placings, and has a work of separation of 0.39 J/m² for this one", "SnTe ends, before relaxing and in one cell of its face, in SnTe, SnTe at 3.2 Å", "BiF₃ ends, before relaxing and in one cell of its face, in F₂, Bi₂F₂ at 1.3 Å, F₂ at 2.6 Å"], "other_endings": [], "bonding": "shortest distance across 2.85 Å (F–Sn, the film's atom first); contacts within 1.17 times their covalent radii and 0.7 Å of both atoms' shortest: none", "structure": {"cell_A": [[4.481, 0.0, 0.0], [0.0, 13.443, 0.0], [0.0, 0.0, 56.0]], "symbols": "Sn Te Sn Te Sn Te Sn Te Sn Te Sn Te Sn Te Sn Te Sn Te Sn Te Sn Te Sn Te Sn Te Sn Te Sn Te Sn Te Sn Te Sn Te Sn Te Sn Te Sn Te F F Bi Bi F F F F F F Bi Bi F F F F F F Bi Bi F F F F F F Bi Bi F F F F F F Bi Bi F F F F F F Bi Bi F F F F F F Bi Bi F F F F F F Bi Bi F F F F F F Bi Bi F F F F F F Bi Bi F F F F F F Bi Bi F F F F F F Bi Bi F F F F", "substrate_atoms": 42, "positions_from_the_learned_potential_A": [[4.48, 0.02, 7.08], [2.23, 2.23, 6.98], [2.23, 2.24, 10.0], [4.47, 13.43, 10.07], [0.0, 0.0, 13.3], [2.24, 2.24, 13.3], [2.24, 2.24, 16.47], [0.0, 0.0, 16.47], [0.0, 0.0, 19.64], [2.24, 2.24, 19.64], [2.23, 2.26, 22.92], [4.47, 13.41, 22.9], [0.02, 0.09, 25.91], [2.22, 2.22, 25.94], [4.48, 4.5, 7.08], [2.23, 6.71, 6.98], [2.23, 6.73, 10.0], [4.47, 4.47, 10.07], [0.0, 4.48, 13.3], [2.24, 6.72, 13.3], [2.24, 6.72, 16.47], [0.0, 4.48, 16.47], [0.0, 4.48, 19.64], [2.24, 6.72, 19.64], [2.26, 6.73, 22.92], [4.48, 4.46, 22.84], [0.07, 4.56, 25.96], [2.27, 6.67, 26.0], [4.48, 8.98, 7.08], [2.23, 11.19, 6.98], [2.23, 11.21, 10.0], [4.47, 8.95, 10.07], [0.0, 8.96, 13.3], [2.24, 11.2, 13.3], [2.24, 11.2, 16.47], [0.0, 8.96, 16.47], [0.0, 8.96, 19.64], [2.24, 11.2, 19.64], [2.25, 11.17, 22.94], [4.48, 8.93, 22.78], [4.44, 9.0, 25.93], [2.24, 11.11, 25.94], [1.69, 9.68, 49.02], [2.86, 13.04, 49.02], [2.96, 8.17, 47.73], [1.59, 11.53, 47.73], [3.69, 10.72, 47.68], [0.87, 0.63, 47.68], [2.9, 13.01, 46.38], [1.66, 9.64, 46.38], [3.86, 8.47, 45.44], [0.7, 11.82, 45.44], [3.68, 13.23, 44.13], [0.86, 9.87, 44.13], [3.06, 10.85, 44.13], [1.5, 7.49, 44.13], [0.67, 11.83, 42.81], [3.89, 8.48, 42.81], [1.63, 9.63, 41.87], [2.92, 13.0, 41.87], [3.12, 8.26, 40.56], [1.43, 11.62, 40.56], [3.74, 10.61, 40.55], [0.8, 0.52, 40.55], [2.92, 13.0, 39.25], [1.64, 9.63, 39.25], [3.88, 8.48, 38.31], [0.68, 11.84, 38.31], [3.68, 13.21, 37.0], [0.88, 9.85, 37.0], [3.05, 10.85, 37.0], [1.51, 7.5, 37.0], [0.67, 11.83, 35.68], [3.89, 8.48, 35.68], [1.63, 9.63, 34.74], [2.92, 13.0, 34.75], [3.1, 8.28, 33.47], [1.42, 11.63, 33.49], [3.72, 10.61, 33.44], [0.83, 0.55, 33.44], [3.01, 13.0, 32.16], [1.56, 9.61, 32.15], [3.82, 8.48, 31.05], [0.72, 11.87, 31.22], [3.8, 13.15, 29.96], [0.77, 9.83, 29.9], [3.17, 10.79, 30.0], [1.37, 7.37, 29.8], [0.63, 11.85, 28.63], [4.11, 8.76, 28.28], [1.69, 2.96, 49.02], [2.86, 6.32, 49.02], [2.96, 1.45, 47.73], [1.59, 4.81, 47.73], [3.69, 4.0, 47.68], [0.87, 7.36, 47.68], [2.9, 6.29, 46.38], [1.66, 2.92, 46.38], [3.86, 1.75, 45.44], [0.7, 5.1, 45.44], [3.68, 6.51, 44.13], [0.86, 3.15, 44.13], [3.06, 4.13, 44.13], [1.5, 0.76, 44.13], [0.67, 5.11, 42.81], [3.89, 1.76, 42.81], [1.63, 2.91, 41.87], [2.92, 6.27, 41.87], [3.12, 1.54, 40.56], [1.43, 4.9, 40.56], [3.74, 3.89, 40.55], [0.8, 7.25, 40.55], [2.92, 6.28, 39.25], [1.64, 2.91, 39.25], [3.88, 1.76, 38.31], [0.68, 5.12, 38.31], [3.68, 6.49, 37.0], [0.88, 3.13, 37.0], [3.05, 4.13, 37.0], [1.51, 0.78, 37.0], [0.67, 5.11, 35.68], [3.89, 1.76, 35.68], [1.63, 2.91, 34.74], [2.92, 6.27, 34.75], [3.12, 1.54, 33.5], [1.4, 4.9, 33.49], [3.73, 3.93, 33.44], [0.84, 7.26, 33.42], [2.99, 6.27, 32.03], [1.55, 2.94, 32.13], [3.83, 1.81, 31.19], [0.69, 5.17, 31.09], [3.75, 6.38, 29.89], [0.75, 3.02, 29.91], [3.11, 4.08, 29.97], [1.41, 0.7, 30.03], [0.48, 4.92, 28.41], [3.97, 1.68, 28.59]], "relaxed_positions_A": [[4.48, 0.02, 7.08], [2.23, 2.23, 6.98], [2.23, 2.24, 10.0], [4.47, 13.43, 10.07], [0.0, 0.0, 13.3], [2.24, 2.24, 13.3], [2.24, 2.24, 16.47], [0.0, 0.0, 16.47], [0.0, 0.0, 19.64], [2.24, 2.24, 19.64], [2.23, 2.26, 22.93], [4.49, 13.45, 22.87], [0.02, 0.05, 25.84], [2.22, 2.25, 25.95], [4.48, 4.5, 7.08], [2.23, 6.71, 6.98], [2.23, 6.73, 10.0], [4.47, 4.47, 10.07], [0.0, 4.48, 13.3], [2.24, 6.72, 13.3], [2.24, 6.72, 16.47], [0.0, 4.48, 16.47], [0.0, 4.48, 19.64], [2.24, 6.72, 19.64], [2.26, 6.73, 22.93], [4.49, 4.49, 22.82], [0.03, 4.53, 25.81], [2.27, 6.72, 25.99], [4.48, 8.98, 7.08], [2.23, 11.19, 6.98], [2.23, 11.21, 10.0], [4.47, 8.95, 10.07], [0.0, 8.96, 13.3], [2.24, 11.2, 13.3], [2.24, 11.2, 16.47], [0.0, 8.96, 16.47], [0.0, 8.96, 19.64], [2.24, 11.2, 19.64], [2.26, 11.21, 22.94], [4.49, 8.96, 22.82], [4.46, 9.0, 25.8], [2.27, 11.19, 25.94], [1.69, 9.68, 49.0], [2.85, 13.04, 49.0], [2.96, 8.17, 47.72], [1.59, 11.53, 47.72], [3.69, 10.72, 47.67], [0.86, 0.64, 47.67], [2.9, 13.01, 46.37], [1.66, 9.64, 46.37], [3.86, 8.47, 45.42], [0.7, 11.83, 45.43], [3.68, 13.23, 44.12], [0.85, 9.87, 44.12], [3.06, 10.86, 44.12], [1.5, 7.49, 44.11], [0.67, 11.83, 42.79], [3.88, 8.48, 42.79], [1.62, 9.63, 41.85], [2.91, 13.0, 41.86], [3.11, 8.26, 40.54], [1.43, 11.62, 40.54], [3.74, 10.62, 40.53], [0.8, 0.53, 40.54], [2.92, 13.0, 39.23], [1.64, 9.63, 39.23], [3.88, 8.48, 38.3], [0.68, 11.84, 38.29], [3.68, 13.21, 36.98], [0.88, 9.85, 36.99], [3.05, 10.85, 36.99], [1.5, 7.5, 36.99], [0.67, 11.83, 35.67], [3.88, 8.48, 35.67], [1.62, 9.63, 34.73], [2.91, 13.0, 34.73], [3.1, 8.23, 33.42], [1.45, 11.59, 33.43], [3.73, 10.61, 33.44], [0.82, 0.54, 33.41], [2.95, 13.01, 32.13], [1.58, 9.62, 32.12], [3.89, 8.47, 31.17], [0.7, 11.87, 31.21], [3.82, 13.24, 29.91], [0.72, 9.89, 29.88], [3.14, 10.78, 29.97], [1.39, 7.4, 29.89], [0.6, 11.84, 28.63], [3.9, 8.54, 28.58], [1.69, 2.96, 49.0], [2.85, 6.32, 49.0], [2.96, 1.45, 47.72], [1.59, 4.81, 47.72], [3.69, 4.0, 47.67], [0.86, 7.36, 47.67], [2.9, 6.29, 46.37], [1.66, 2.92, 46.37], [3.86, 1.75, 45.42], [0.7, 5.11, 45.43], [3.68, 6.51, 44.12], [0.85, 3.15, 44.12], [3.06, 4.14, 44.12], [1.5, 0.77, 44.11], [0.67, 5.11, 42.79], [3.88, 1.76, 42.79], [1.62, 2.91, 41.85], [2.91, 6.28, 41.86], [3.11, 1.54, 40.54], [1.43, 4.9, 40.54], [3.74, 3.9, 40.53], [0.8, 7.25, 40.54], [2.92, 6.28, 39.23], [1.64, 2.91, 39.23], [3.88, 1.76, 38.3], [0.68, 5.12, 38.29], [3.68, 6.49, 36.98], [0.88, 3.13, 36.99], [3.05, 4.13, 36.99], [1.5, 0.78, 36.99], [0.67, 5.11, 35.67], [3.88, 1.76, 35.67], [1.62, 2.91, 34.73], [2.91, 6.28, 34.73], [3.1, 1.52, 33.44], [1.43, 4.88, 33.41], [3.73, 3.9, 33.42], [0.81, 7.25, 33.42], [2.91, 6.29, 32.08], [1.6, 2.93, 32.11], [3.9, 1.78, 31.21], [0.64, 5.13, 31.16], [3.8, 6.51, 29.82], [0.74, 3.14, 29.85], [3.14, 4.05, 29.87], [1.42, 0.69, 29.98], [0.59, 5.06, 28.55], [3.96, 1.7, 28.61]], "largest_force_eV_per_A": 0.131}, "notes_on_the_results": {"warnings": ["Over the whole zone, and with spin–orbit coupling, HSE06 leaves SnTe next to no gap, so it has no band edges to line up.", "The comparison with measurements had no search of the whole zone, and took every spin–orbit shift from r²SCAN, so it doesn't test how the edges of BiF₃ are found here."], "why_null": "Values of hse06_gap_eV, bare_ionisation_energy_eV, bare_electron_affinity_eV, valence_offset_eV, conduction_offset_eV and alignment that aren't known to be sound are left out."}, "run_times": ["structure search with the learned potential PET-MAD and D3 (138 atoms): 575 s on 16 vCPUs (AMD EPYC).", "r²SCAN+rVV10 potentials and edges of a bulk crystal in our DFT code, 2 runs (2 to 16 atoms): 4 to 6 s each on 16 vCPUs (AMD EPYC).", "HSE06 band edges of a bulk crystal in our DFT code, 2 runs (2 to 16 atoms): 4 to 12 s each on 16 vCPUs (AMD EPYC, Intel Xeon).", "r²SCAN+rVV10 relaxation of a slab in our DFT code, 3 runs (42 to 138 atoms): 46 to 952 s each on 16 vCPUs (AMD EPYC, Intel Xeon).", "r²SCAN+rVV10 single point of a slab in our DFT code, 3 runs (42 to 138 atoms): 38 to 286 s each on 16 vCPUs (AMD EPYC).", "HSE06 band edges of SnTe, at listed points and over the zone, in our DFT code (2 atoms): 7 s on 16 vCPUs (AMD EPYC).", "HSE06 band edges of SnTe over the zone, without and with spin–orbit coupling, each started from r²SCAN, in our DFT code (2 atoms): 16 s on 16 vCPUs (Intel Xeon).", "HSE06 band edges of BiF₃, at listed points and over the zone, in our DFT code (16 atoms): 13 s on 16 vCPUs (AMD EPYC).", "HSE06 band edges of BiF₃ over the zone, without and with spin–orbit coupling, each started from r²SCAN, in our DFT code (16 atoms): 72 s on 16 vCPUs (Intel Xeon)."]}